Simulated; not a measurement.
{"formula": "Fr2AgIrF6", "space_group": "Fm-3m", "property": "effective masses", "method": {"name": "r²SCAN without spin–orbit coupling or phonons, as the bare bands' conductivity masses, averaged over each edge's carriers at 300 K", "program": "The DFT code and BoltzTraP2 26.3.1"}, "notes": ["The distance to the next band is the least at one k-point, among the states within 0.1 eV of the edge.", "Spin–orbit coupling on its heavy atoms can change the masses markedly.", "Spin–orbit coupling splits a degenerate valence top, and in our tests on nine cubic crystals made the holes' density-of-states mass 1.8 times lighter.", "Values are capped at 50 mₑ. A heavier mass is only rough, and the interpolation's noise can make it far too light.", "The remaining notes are on the crystal's structure and ground state.", "Nearly all the compounds of Fr from which the hull is built are copies of like elements' compounds, so a missing competing phase is likelier than usual.", "r²SCAN puts Cu's and Ag's filled d levels too high, so such a compound's gap is typically 1 to 2 eV too narrow, and can close.", "With spin–orbit coupling a gap in r²SCAN is usually too narrow, so it needn't be nearer the real one than the gap without."], "caution": "Some of these results are doubtful; see the notes after them.", "structure": {"cell": {"a": 8.99}, "sites": [["Fr", "8c", 0.25, 0.25, 0.25], ["Ag", "4a", 0, 0, 0], ["Ir", "4b", 0.5, 0.5, 0.5], ["F", "24e", 0.2738, 0, 0]], "relaxed_in": "r²SCAN", "starting_structure": "a guess, made by putting other elements into another crystal's structure, with its cell estimated from like compounds, by learned potentials and a fit to DFT's volumes"}, "values": {"electron_mass_mₑ": 0.82, "electron_density_of_states_mass_mₑ": 1.7, "effective_density_of_conduction_states_at_300_K_per_cm3": 5.4e+19, "conduction_bottom_at": "X", "distance_to_the_next_conduction_band_eV": 1.34, "hole_mass_mₑ": 42, "hole_density_of_states_mass_mₑ": "over 50", "valence_top_at": "Γ", "distance_to_the_next_valence_band_eV": 0.0}, "ground_state": {"method": "r²SCAN", "program": "dft", "energy_above_hull_meV_per_atom": 42, "magnetic_order": "none"}, "notes_on_the_results": {"notes": ["The valence band comes within 0.02 eV of its top at X too.", "Holes, whose edge lies at Γ: 42.2 mₑ in all directions. Their band comes within 0.02 eV of that edge at X, where the gap counts as direct. Their density-of-states mass, with all bands and valleys, is 54 mₑ. Three bands meet at the edge, to within 5 meV."], "on_the_method": {"known_error": "We have no test on bands as narrow as its holes', whose masses depend strongly on the functional, and whose real carriers often hop as small polarons."}}, "run_times": {"this_property": ["r²SCAN single point with band energies, 3 runs (10 atoms, 4×4×4 k-mesh): from 8 s (bands at 20 k-points) to 27 s (bands at 73 k-points) on 4 vCPUs (Intel Xeon), summing to 47 s.", "r²SCAN single point with band energies, 2 runs (10 atoms, 4×4×4 k-mesh, bands at 320 k-points): 13 to 17 s each on 16 vCPUs (Intel Xeon).", "BoltzTraP2, band interpolation and Boltzmann transport (10 atoms, 4 bands, 124 irreducible k-points): 7 s on 4 vCPUs (AMD EPYC).", "Together these used 12 vCPU-minutes."]}}